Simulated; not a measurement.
{"formula": "Ti3IrTe6", "space_group": "R-3", "property": "magnetic ground state among collinear orders", "method": {"name": "r²SCAN", "program": "dft", "known_error": "On metals with no moment on V to Ni or in an f shell in our tests, it told rightly whether a magnet has a net moment or is an antiferromagnet in 4 of 7, gave moments to 7 of 18 that have no magnetic order, and made weak magnets' moments several times too large. Its competing phases and elements may have used any of our builds. Put on one zero, their energies agreed within 0.13 meV per atom in nine of ten, but about one magnetic run in fifty ended in another state."}, "notes": ["The moments are spins alone, and a site's is that within a sphere whose radius is about 0.4 of its atom's shortest bond.", "A label such as Ti1 counts that element's sites, in the structure's order.", "The values with spin–orbit coupling rest on a further run, with no atom moved and the spins started along c. All the others leave it out."], "caution": "Some of these results are doubtful; see the notes after them.", "values": {"magnetic_order": "antiferromagnetic", "kind_of_order_is_decided_in_this_method": true, "net_moment_μB_per_formula_unit": 0.0, "site_moments_μB": {"Ti1": [0.56, -0.56], "Ti2": [0.36, -0.36]}, "with_spin_orbit": {"sizes_of_spin_moments_μB": {"Ti": {"from": 0.4, "to": 0.58}}}, "without_it_on_the_same_k_points": {"sizes_of_spin_moments_μB": {"Ti": {"from": 0.36, "to": 0.55}}}, "list_of_orders": [{"order": "the ground state's order (spins opposed in none of the Ti1–Ti2 pairs at 3.84 Å and all of the Ti2–Ti2 pairs at 6.31 Å)", "energy_meV_per_magnetic_atom": -6.2}, {"order": "spins opposed in 1/3 of the Ti1–Ti2 pairs at 3.84 Å and none of the Ti2–Ti2 pairs at 6.31 Å (0.3 μB on Ti)", "energy_meV_per_magnetic_atom": -1.6}, {"order": "parallel spins (0.2 μB on Ti)", "energy_meV_per_magnetic_atom": 0}]}, "structure": {"cell": {"a": 6.669, "c": 19.055}, "sites": [["Ir", "3a", 0, 0, 0], ["Ti", "3b", 0, 0, 0.5], ["Ti", "6c", 0, 0, 0.1651], ["Te", "18f", -0.0001, 0.3386, 0.0787]], "relaxed_in": "r²SCAN", "starting_structure": "a guess, made by putting other elements into a known structure and scaling its cell"}, "ground_state": {"method": "r²SCAN", "program": "dft", "energy_above_hull_meV_per_atom": 118}, "notes_on_the_results": {"notes": ["By their coarse meshes of k-points, the list's energies can be several meV off.", "Spins are parallel out to 3.85 Å, and opposed in all of the Ti2–Ti2 pairs at 6.29 Å and in all of the Ti1–Ti2 pairs at 6.38 Å. The spins form alternating (001) layers, 6.4 Å apart. DFT often gives a metal weak moments that the real one lacks, so this one's may not be real.", "This is the lowest state found from 12 collinear starts. The list's distances and energies, per Ti, are from rougher runs with fewer k-points, on the structure relaxed from parallel spins. With the two compared states relaxed and with the full k-points, this state lies 5.4 meV per Ti below parallel spins. The list leaves out the state without moments, which lies at +0.4."]}}